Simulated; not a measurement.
{"series": "Local modes of N_O–Si_Al in rhombohedral LaAlO₃, by charge", "what_changes": "the charge", "about": "These values are gathered from the members' own records, and the series may have further members that aren't given here. A pair of members is compared in the methods that have both. The methods disagree on it if two put it in opposite orders, each by more than any stated margin, and it's otherwise too close to tell if one is within that margin. Signs are counted likewise. A percentage is null where the mean size is within the margin. Agreement between methods doesn't show that they're right.", "quantities": [{"quantity": "the harmonic wavenumber of the highest local vibrational mode of the defect's light atoms and their neighbours, in cm⁻¹", "methods_and_checks": ["Plane-wave PAW DFT in VASP, by finite displacements, in cells of 64 to 224 sites. Each method relaxes the defect itself, on one fixed lattice. A mode counts as local only outside the host's phonon bands, so a defect with none may still vibrate faster than one whose mode lies in a gap between them. Another method's value is for the mode that is highest in r²SCAN, though it may not be that method's own highest. It's r²SCAN's value times their ratio, which may be from a smaller cell or fewer k-points. A small v is a vacancy. For modes of heavier atoms, r²SCAN passed a check against 45 measured lines in semiconductors, with none in an oxide. It found no mode for one. Its harmonic values of the rest were 2.0% off on average and 9% at worst, and its changes between defects in one host were 8% off, with the right sign in 269 of the 270 that were over 3%. HSE06 was about 2% off, and PBEsol and RPBE 3 to 4% too low."], "members": [{"member": "0", "note": "In r²SCAN it lies 12% above the host's phonon bands. The light atom with the largest share is N (75%), which is nearest to Si at 1.79 Å and Al at 1.95 Å.", "r²SCAN": 855.0, "HSE06": 860.0, "PBEsol": 843.0, "RPBE": 854.0}, {"member": "+1", "note": "In r²SCAN no such mode was found."}, {"member": "+4", "note": "In r²SCAN it lies 36% above the host's phonon bands. The light atom with the largest share is Si (36%), which is nearest to O at 1.60 Å and O at 1.60 Å.", "r²SCAN": 1040.0, "HSE06": 1058.0, "PBEsol": 1015.0, "RPBE": 1018.0}], "agreement": {"margin": 10.0, "all methods": {"on_each_member's_sign": {"agree": 2, "disagree": 0}, "on_each_pair's_order": {"agree": 1, "disagree": 0}}, "HSE06 against r²SCAN": {"on_each_member's_sign": {"agree": 2, "disagree": 0}, "on_each_pair's_order": {"agree": 1, "disagree": 0}, "mean_difference": 11.5, "mean_absolute_difference_as_percent_of_the_mean_size": 1.2, "mean_absolute_difference_in_changes_between_members_as_percent_of_their_mean_size": 7.0}, "PBEsol against r²SCAN": {"on_each_member's_sign": {"agree": 2, "disagree": 0}, "on_each_pair's_order": {"agree": 1, "disagree": 0}, "mean_difference": -18.5, "mean_absolute_difference_as_percent_of_the_mean_size": 2.0, "mean_absolute_difference_in_changes_between_members_as_percent_of_their_mean_size": 7.0}, "RPBE against r²SCAN": {"on_each_member's_sign": {"agree": 2, "disagree": 0}, "on_each_pair's_order": {"agree": 1, "disagree": 0}, "mean_difference": -11.5, "mean_absolute_difference_as_percent_of_the_mean_size": 1.2, "mean_absolute_difference_in_changes_between_members_as_percent_of_their_mean_size": 11.4}}}]}